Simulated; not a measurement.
{"material": "amorphous As₄₅Te₅₅", "family": "chalcogenide glasses", "design": {"Ge": 0, "As": 45, "Sb": 0, "Si": 0, "Ga": 0, "chalcogens": {"Te": 100}}, "nominal_atomic_percent": {"As": 45, "Te": 55.0}, "method": "One small cell of this glass, which a learned potential quenched from the melt. r²SCAN-D3 in the DFT code relaxed the atoms without spin, in a cell whose volume the potential had set, and HSE06 was run on the result. A gap lies between a cell's highest filled and lowest empty levels at Γ. The gap without tail states leaves about four orbitals per hundred atoms out of each band. The formation energy is from the elements' crystals, with no correction. The quench is many orders of magnitude faster than any real melt's, and the glass has no hydrogen or pores, so a deposited film may be denser or lighter. This composition may crystallise or unmix when it is really melted. In tests r²SCAN-D3 lowered the potential's resting cells by 20 to 75 meV/atom, so the potential's structures are approximate.", "check_against_measurements": "None of these values has been checked against measurements.", "atoms_in_the_cell": {"As": 36, "Te": 44}, "shows_crystalline_order": false, "formation_energy_ev_per_atom": 0.117, "r2scan_gap_ev": 0.581, "r2scan_gap_without_tail_states_ev": 0.941, "hse06_gap_ev": 0.801, "hse06_gap_without_tail_states_ev": 1.258, "relaxation": {"converged": true, "steps": 32, "energy_change_ev": -2.7, "largest_force_left_ev_per_angstrom": 0.051}, "structure_from_the_learned_potential": {"cubic_cell_side_angstrom": 13.676, "positions_angstrom": {"As": [[11.694, 2.326, 13.339], [5.479, 1.791, 1.646], [5.881, 5.142, 8.281], [3.706, 10.754, 1.286], [13.672, 7.558, 7.31], [10.149, 12.963, 0.787], [13.074, 7.504, 12.435], [3.391, 6.965, 5.884], [12.271, 8.73, 9.034], [11.997, 3.366, 3.97], [3.809, 9.106, 4.645], [0.633, 1.337, 5.789], [1.575, 2.276, 11.562], [6.489, 13.202, 1.292], [10.788, 6.991, 4.486], [2.199, 9.374, 2.729], [11.732, 3.763, 7.822], [2.808, 0.168, 6.15], [12.822, 4.815, 5.818], [4.91, 2.319, 12.957], [12.456, 12.673, 4.366], [3.022, 11.87, 9.543], [2.381, 8.262, 7.843], [12.115, 7.457, 2.405], [10.059, 4.832, 3.475], [5.72, 7.152, 6.796], [2.274, 10.196, 6.283], [11.664, 6.746, 10.493], [0.085, 9.231, 5.455], [6.129, 0.479, 11.752], [6.647, 6.443, 10.309], [2.778, 1.086, 13.41], [7.098, 5.996, 4.928], [8.572, 0.068, 2.557], [11.978, 0.771, 1.617], [8.707, 10.352, 9.597]], "Te": [[2.4, 7.158, 1.333], [12.565, 11.248, 6.621], [5.048, 5.78, 3.319], [4.376, 2.166, 5.442], [5.137, 11.955, 3.178], [8.415, 8.061, 3.951], [10.626, 13.608, 8.319], [13.025, 0.819, 11.573], [8.009, 4.597, 11.688], [1.914, 2.834, 1.558], [9.63, 5.316, 7.4], [11.553, 9.606, 12.922], [0.726, 11.338, 10.764], [7.749, 3.081, 1.789], [5.372, 11.198, 7.046], [8.811, 11.616, 4.133], [9.358, 1.172, 12.75], [9.161, 8.253, 12.481], [8.579, 2.697, 9.747], [7.979, 12.215, 7.851], [0.909, 4.307, 13.126], [5.935, 1.599, 9.38], [10.727, 11.817, 10.52], [4.301, 6.171, 11.5], [5.341, 9.182, 8.927], [6.663, 0.594, 5.266], [1.245, 12.469, 3.347], [10.928, 5.487, 1.111], [9.898, 8.689, 7.88], [6.619, 5.555, 0.974], [3.4, 4.984, 9.167], [0.558, 6.097, 3.218], [11.179, 10.778, 2.984], [7.657, 10.253, 0.053], [10.606, 1.596, 5.406], [0.176, 12.802, 0.76], [8.252, 2.92, 6.122], [13.566, 0.868, 8.299], [2.868, 0.8, 8.814], [4.318, 12.216, 11.815], [1.559, 3.783, 6.128], [1.473, 8.688, 11.225], [13.331, 4.927, 9.635], [5.319, 8.794, 0.483]]}}, "structure_relaxed_by_dft": {"cubic_cell_side_angstrom": 13.676, "positions_angstrom": {"As": [[11.427, 2.578, 13.555], [5.366, 1.786, 1.457], [6.113, 5.016, 8.307], [3.708, 10.426, 1.168], [0.094, 7.606, 7.115], [9.899, 12.977, 0.421], [12.879, 7.734, 12.406], [3.727, 6.756, 6.053], [12.589, 8.881, 8.812], [11.981, 3.249, 4.057], [4.178, 8.783, 4.592], [0.628, 1.326, 6.086], [1.237, 2.819, 11.948], [6.176, 13.16, 1.036], [10.984, 6.85, 4.668], [2.476, 9.011, 2.775], [11.617, 3.884, 7.818], [2.793, 0.27, 6.65], [12.856, 4.803, 5.799], [4.896, 2.479, 12.784], [12.281, 12.669, 4.411], [3.192, 11.852, 9.678], [2.674, 8.188, 7.807], [12.396, 7.503, 2.617], [10.152, 4.806, 3.462], [6.043, 7.074, 6.863], [2.669, 10.06, 6.135], [11.675, 7.151, 10.308], [0.314, 9.383, 5.458], [6.066, 0.569, 11.662], [6.949, 6.333, 10.261], [2.735, 1.348, 13.308], [7.211, 5.941, 4.932], [8.307, 13.551, 2.22], [11.614, 0.726, 1.552], [8.947, 9.928, 9.349]], "Te": [[2.453, 6.886, 1.249], [13.174, 11.584, 6.653], [5.269, 5.949, 3.159], [4.301, 2.026, 5.443], [4.957, 11.9, 3.01], [8.636, 7.952, 4.035], [10.293, 13.494, 8.226], [12.745, 1.284, 11.683], [8.379, 4.547, 11.47], [2.445, 2.777, 1.844], [9.498, 5.444, 7.296], [11.461, 9.859, 13.003], [0.742, 11.42, 10.647], [7.682, 2.944, 2.121], [5.255, 11.36, 7.303], [8.266, 11.253, 3.484], [9.065, 1.415, 12.608], [9.108, 8.517, 13.603], [8.946, 2.103, 9.557], [8.108, 11.482, 7.381], [0.267, 4.002, 0.49], [5.763, 1.254, 9.171], [10.608, 11.722, 10.433], [4.452, 6.509, 11.275], [4.876, 9.3, 9.139], [6.516, 0.378, 5.314], [0.871, 12.349, 3.149], [11.0, 5.807, 1.163], [10.386, 8.911, 7.368], [6.902, 5.339, 0.983], [3.56, 4.966, 9.072], [0.72, 5.962, 3.345], [11.002, 10.871, 3.024], [7.202, 10.325, 12.431], [10.332, 1.558, 5.261], [13.665, 13.121, 0.547], [8.189, 2.957, 6.435], [13.287, 1.162, 8.535], [2.853, 1.011, 9.27], [4.434, 12.197, 11.969], [1.54, 3.768, 6.338], [1.461, 9.036, 12.047], [13.014, 4.973, 9.765], [5.499, 8.685, 0.225]]}}, "run_times": ["a learned potential's quench at 0.5 K/ps in LAMMPS, 4 melts to a run, 4 runs (400 atoms): 4,947 to 4,981 s each on 4 vCPUs (Intel Xeon).", "a learned potential's quench of 6 small cells in LAMMPS (80 atoms): 234 s on 4 vCPUs (AMD EPYC).", "r²SCAN-D3 relaxation, 6 runs (80 atoms): 118 to 449 s each on 16 vCPUs (AMD EPYC, Intel Xeon).", "r²SCAN-D3 single point, 6 runs (80 atoms): 11 to 20 s each on 16 vCPUs (AMD EPYC, Intel Xeon).", "HSE06 single point, 6 runs (80 atoms): 24 to 90 s each on 16 vCPUs (AMD EPYC, Intel Xeon)."]}